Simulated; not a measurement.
{"series": "Selective deposition: each precursor on a layer of aniline on wurtzite CoO(0001) with 5.7 bridging OH per nm² (a model of cobalt's native oxide)", "what_changes": "the precursor", "about": "These values are gathered from the members' own records, and the series may have further members that aren't given here. A pair of members is compared in the methods that have both. The methods disagree on it if two put it in opposite orders, each by more than any stated margin, and it's otherwise too close to tell if one is within that margin. Signs are counted likewise. A percentage is null where the mean size is within the margin. Agreement between methods doesn't show that they're right.", "quantities": [{"quantity": "the whole precursor's adsorption energy on the full layer, in eV", "methods_and_checks": ["Plane-wave PAW DFT on slabs in the DFT code. Learned potentials proposed the structures, r²SCAN+rVV10 converged them, and any other method is a single point on those. Energies have no zero-point terms. Each member has the fastest of its searched reactions, by transition-state theory at 250 °C and 10 Pa, so the sort can change along the series. A product can fall back until its by-product leaves, or until a further step uses it up, which is assumed to take a second. An H atom that splits off an arriving molecule on a metal is assumed not to return. The layer is one packing in a small periodic cell, on an ideal slab, and a missing molecule repeats in every cell. A real layer has a range of gaps, and boundaries and dirt, and can spread aside to make room. A co-reactant can also change it, as by hydrolysing a silane's remaining ligands. So these numbers don't say whether a real film grows. No barrier in a layer has been checked against a measurement. Forty cases on layers were searched again, from another seed and with twice the effort. In r²SCAN+rVV10, 76 bound states moved by 0.06 eV on average (5% of the binding), and three were lower by 0.2 to 0.9 eV. 126 reactions' tops moved by 0.15 eV (13% of their mean distance from the gas's level): 12 were lower by 0.2 to 1.3 eV, and 14 higher by 0.2 to 1.0. So the fastest rate at 250 °C moved over a hundredfold on 17 of 75 faces. Both searches share their potentials and their rules for sites, and can miss the same path. These are calculated steps on ideal slabs, and no forecast of whether or where a film grows, even where the methods agree. A rule that we built on such steps called 22 of 50 published cases of selective deposition rightly (44%), where always saying “no selectivity” gets 25. On the cobalt oxide, rev-vdW-DF2 and optB88-vdW nearly close the slab's gap (to 0.1 and 0.2 eV, against 0.9 in r²SCAN+rVV10 and 2.6 in HSE06-D3(BJ)), so their values there deserve less trust. For two layers' loss by heat they put the products 0.4 to 1.1 eV (18 to 36%) below r²SCAN+rVV10's, where HSE06-D3(BJ) put them 0.3 eV above."], "members": [{"member": "Hf(NMe₂)₄ [tetrakis(dimethylamido)hafnium]", "r²SCAN+rVV10": -0.81, "rev-vdW-DF2": -0.65, "optB88-vdW": -1.03, "HSE06-D3(BJ)": -0.87}, {"member": "HfCl₄ [hafnium tetrachloride]", "r²SCAN+rVV10": -2.47, "rev-vdW-DF2": -2.31, "optB88-vdW": -2.56, "HSE06-D3(BJ)": -2.67}, {"member": "MoCl₅ [molybdenum pentachloride]", "note": "It binds more strongly beyond a barrier to its entry. It's held by a transfer of charge, with no bond, and so this depends on its coverage.", "r²SCAN+rVV10": -1.87, "rev-vdW-DF2": -1.54, "optB88-vdW": -1.82, "HSE06-D3(BJ)": -1.93}, {"member": "MoO₂Cl₂ [dichlorodioxomolybdenum]", "r²SCAN+rVV10": -1.95, "rev-vdW-DF2": -1.87, "optB88-vdW": -2.09, "HSE06-D3(BJ)": -1.93}, {"member": "Ru(EtCp)₂ [bis(ethylcyclopentadienyl)ruthenium]", "r²SCAN+rVV10": -0.76, "rev-vdW-DF2": -0.61, "optB88-vdW": -0.96, "HSE06-D3(BJ)": -0.86}, {"member": "Ru(tmm)(CO)₃ [tricarbonyl(trimethylenemethane)ruthenium]", "r²SCAN+rVV10": -0.69, "rev-vdW-DF2": -0.56, "optB88-vdW": -0.82, "HSE06-D3(BJ)": -0.68}], "agreement": {"margin": 0.1, "all methods": {"on_each_member's_sign": {"agree": 6, "disagree": 0}, "on_each_pair's_order": {"agree": 11, "disagree": 0, "too_close_to_tell": 4}}, "rev-vdW-DF2 against r²SCAN+rVV10": {"on_each_member's_sign": {"agree": 6, "disagree": 0}, "on_each_pair's_order": {"agree": 11, "disagree": 0, "too_close_to_tell": 4}, "mean_difference": 0.168, "mean_absolute_difference_as_percent_of_the_mean_size": 11.8, "mean_absolute_difference_in_changes_between_members_as_percent_of_their_mean_size": 10.0}, "optB88-vdW against r²SCAN+rVV10": {"on_each_member's_sign": {"agree": 6, "disagree": 0}, "on_each_pair's_order": {"agree": 12, "disagree": 0, "too_close_to_tell": 3}, "mean_difference": -0.122, "mean_absolute_difference_as_percent_of_the_mean_size": 9.7, "mean_absolute_difference_in_changes_between_members_as_percent_of_their_mean_size": 12.5}, "HSE06-D3(BJ) against r²SCAN+rVV10": {"on_each_member's_sign": {"agree": 6, "disagree": 0}, "on_each_pair's_order": {"agree": 12, "disagree": 0, "too_close_to_tell": 3}, "mean_difference": -0.065, "mean_absolute_difference_as_percent_of_the_mean_size": 5.3, "mean_absolute_difference_in_changes_between_members_as_percent_of_their_mean_size": 10.6}}}, {"quantity": "the energy of the fastest reaction's top on the full layer, from the reactants, in eV"}, {"quantity": "the whole precursor's adsorption energy on the layer with one molecule missing, in eV", "methods_and_checks": ["Plane-wave PAW DFT on slabs in the DFT code. Learned potentials proposed the structures, r²SCAN+rVV10 converged them, and any other method is a single point on those. Energies have no zero-point terms. Each member has the fastest of its searched reactions, by transition-state theory at 250 °C and 10 Pa, so the sort can change along the series. A product can fall back until its by-product leaves, or until a further step uses it up, which is assumed to take a second. An H atom that splits off an arriving molecule on a metal is assumed not to return. The layer is one packing in a small periodic cell, on an ideal slab, and a missing molecule repeats in every cell. A real layer has a range of gaps, and boundaries and dirt, and can spread aside to make room. A co-reactant can also change it, as by hydrolysing a silane's remaining ligands. So these numbers don't say whether a real film grows. No barrier in a layer has been checked against a measurement. Forty cases on layers were searched again, from another seed and with twice the effort. In r²SCAN+rVV10, 76 bound states moved by 0.06 eV on average (5% of the binding), and three were lower by 0.2 to 0.9 eV. 126 reactions' tops moved by 0.15 eV (13% of their mean distance from the gas's level): 12 were lower by 0.2 to 1.3 eV, and 14 higher by 0.2 to 1.0. So the fastest rate at 250 °C moved over a hundredfold on 17 of 75 faces. Both searches share their potentials and their rules for sites, and can miss the same path. These are calculated steps on ideal slabs, and no forecast of whether or where a film grows, even where the methods agree. A rule that we built on such steps called 22 of 50 published cases of selective deposition rightly (44%), where always saying “no selectivity” gets 25. On the cobalt oxide, rev-vdW-DF2 and optB88-vdW nearly close the slab's gap (to 0.1 and 0.2 eV, against 0.9 in r²SCAN+rVV10 and 2.6 in HSE06-D3(BJ)), so their values there deserve less trust. For two layers' loss by heat they put the products 0.4 to 1.1 eV (18 to 36%) below r²SCAN+rVV10's, where HSE06-D3(BJ) put them 0.3 eV above."], "members": [{"member": "Hf(NMe₂)₄ [tetrakis(dimethylamido)hafnium]", "r²SCAN+rVV10": -1.02, "rev-vdW-DF2": -0.88, "optB88-vdW": -1.24, "HSE06-D3(BJ)": -1.1}, {"member": "HfCl₄ [hafnium tetrachloride]", "r²SCAN+rVV10": -2.74, "rev-vdW-DF2": -2.37, "optB88-vdW": -2.64, "HSE06-D3(BJ)": -2.94}, {"member": "MoCl₅ [molybdenum pentachloride]", "r²SCAN+rVV10": -2.42, "rev-vdW-DF2": -2.09, "optB88-vdW": -2.41, "HSE06-D3(BJ)": -2.15}, {"member": "MoO₂Cl₂ [dichlorodioxomolybdenum]", "r²SCAN+rVV10": -2.24, "rev-vdW-DF2": -2.0, "optB88-vdW": -2.19, "HSE06-D3(BJ)": -2.17}, {"member": "Ru(EtCp)₂ [bis(ethylcyclopentadienyl)ruthenium]", "r²SCAN+rVV10": -1.09, "rev-vdW-DF2": -1.0, "optB88-vdW": -1.37, "HSE06-D3(BJ)": -1.11}, {"member": "Ru(tmm)(CO)₃ [tricarbonyl(trimethylenemethane)ruthenium]", "r²SCAN+rVV10": -0.69, "rev-vdW-DF2": -0.57, "optB88-vdW": -0.8, "HSE06-D3(BJ)": -0.75}], "agreement": {"margin": 0.1, "all methods": {"on_each_member's_sign": {"agree": 6, "disagree": 0}, "on_each_pair's_order": {"agree": 13, "disagree": 0, "too_close_to_tell": 2}}, "rev-vdW-DF2 against r²SCAN+rVV10": {"on_each_member's_sign": {"agree": 6, "disagree": 0}, "on_each_pair's_order": {"agree": 13, "disagree": 0, "too_close_to_tell": 2}, "mean_difference": 0.215, "mean_absolute_difference_as_percent_of_the_mean_size": 12.6, "mean_absolute_difference_in_changes_between_members_as_percent_of_their_mean_size": 13.7}, "optB88-vdW against r²SCAN+rVV10": {"on_each_member's_sign": {"agree": 6, "disagree": 0}, "on_each_pair's_order": {"agree": 14, "disagree": 0, "too_close_to_tell": 1}, "mean_difference": -0.075, "mean_absolute_difference_as_percent_of_the_mean_size": 7.5, "mean_absolute_difference_in_changes_between_members_as_percent_of_their_mean_size": 18.1}, "HSE06-D3(BJ) against r²SCAN+rVV10": {"on_each_member's_sign": {"agree": 6, "disagree": 0}, "on_each_pair's_order": {"agree": 13, "disagree": 0, "too_close_to_tell": 2}, "mean_difference": -0.00333, "mean_absolute_difference_as_percent_of_the_mean_size": 6.9, "mean_absolute_difference_in_changes_between_members_as_percent_of_their_mean_size": 18.2}}}, {"quantity": "the energy of the fastest reaction's top on the layer with one molecule missing, from the reactants, in eV"}]}